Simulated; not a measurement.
{"material": "Cmcm SnSe(010) on P6₃/mmc Sc₂O₂S(0001)", "family": "junctions of semiconductors and insulators", "design": {"substrate": "Sc2O2S", "film": "SnSe Cmcm", "fit": 1}, "method": "One abrupt interface between two stoichiometric slabs in vacuum, at 0 K, with the film strained to the substrate. Indices are on the axes of each space group's standard setting. Each crystal was relaxed beforehand in r²SCAN+rVV10 in VASP. The learned potential PET-MAD ranked its faces and endings, and with D3 chose the arrangement, and but for magnetic metals and some other magnets set the film's thinning and inner displacements and each slab's far face, which DFT holds as they are. r²SCAN+rVV10 in our DFT code (PAW, 480 eV, dipole correction) relaxed up to 6 Å on each side of the interface, and the same atoms of each slab alone, for up to three pairs of endings. The values are those of the pair with the highest work of separation less the cost of its two cuts, which is the potential's less what the bare slabs gain in DFT. Band edges are those of the unstrained bulk crystals in HSE06, plus any spin–orbit shift from r²SCAN in VASP, lined up by the atoms' potentials in each slab's middle, and followed to the interface along any field there.", "check_against_measurements": {"summary": "The valence offsets were compared with published measurements on 103 pairs, whatever face was measured, and the conduction offsets on 40, many of them derived from measured gaps. They were 0.91 and 0.93 eV off (root mean square). Half of the valence offsets were within 0.38 eV, but 19 missed by over 1 eV, and the worst by 3.9 eV. Sorted afterwards, those with a face that is said to be made neutral by a partly filled plane, or with a warning of a field, did no better than predicting no change, and those with a gap of over 6 eV were about 1.2 eV off. The work and the dipole are unchecked. About a fifth of the library was added after this comparison: most of its magnets, ordered alloys and semimetals, every crystal of over 24 atoms, and those with Pr, Nd or a noble gas.", "properties": {"valence offset": {"bar": "missed, with a mean error in a change of 0.92 eV, against a bar of 0.35 and 1.76 for predicting no change", "least_change_taken_as_resolved": "0.95 eV"}, "conduction offset": {"bar": "missed, with a mean error in a change of 0.70 eV, against a bar of 0.35 and 1.42 for predicting no change", "least_change_taken_as_resolved": "0.95 eV"}}}, "known_limit": "Our DFT code often warns that a k-mesh, which is shifted off Γ, lacks the crystal's symmetry. For 107 bulk crystals with that warning, the HSE06 gaps were within 0.1 eV of VASP's. Its effect on the slabs is untested.", "warnings": ["Nothing tests how far the two crystals would react in time, or whether this interface could be grown. Other faces, endings or oxygen contents can give very different values."], "substrate": {"formula": "Sc2O2S", "space_group": "P6_3/mmc", "lattice_lengths_A": [3.527, 3.527, 12.538], "face": "(0001)", "cells_in_the_ending": 1, "outer_planes_before_relaxing": "O, Sc at 0.5 Å, S at 2.3 Å", "on_the_relaxed_bare_face": "each element's outermost atom lies at a depth of 0.0 Å for O, 0.6 Å for Sc and 2.4 Å for S", "hse06_gap_eV": 3.24, "r2scan_rvv10_gap_without_spin_orbit_coupling_eV": 2.39, "spin_orbit_coupling_included": false, "bare_ionisation_energy_eV": 5.94, "bare_electron_affinity_eV": 2.7}, "film": {"formula": "SnSe", "space_group": "Cmcm", "lattice_lengths_A": [4.255, 11.738, 4.228], "face": "(010)", "cells_in_the_ending": 1, "outer_planes_before_relaxing": "SnSe, SnSe at 2.8 Å", "on_the_relaxed_bare_face": "each element's outermost atom lies at a depth of 0.0 Å for Sn and 0.3 Å for Se", "note": "The lattice lengths are the unstrained crystal's, and the bare levels the strained film's.", "hse06_gap_eV": 0.49, "r2scan_rvv10_gap_without_spin_orbit_coupling_eV": 0.32, "spin_orbit_coupling_included": true, "bare_ionisation_energy_eV": 4.44, "bare_electron_affinity_eV": 3.95}, "fit": "3 cells of SnSe(010) on 5 of Sc₂O₂S(0001), with [101] along [1-100], in 53.9 Å² and 123 atoms; the film is strained by +1.9% and −2.0% in the plane and +0.2% along its normal", "values": {"valence_offset_eV": 1.4, "conduction_offset_eV": -1.35, "work_of_separation_J_per_m2": 0.44, "shortest_distance_across_A": 3.03, "interface_dipole_eV": -0.1, "alignment": "straddling (type I), with the lower conduction edge in SnSe and the higher valence edge in SnSe"}, "standard_errors": {}, "definitions": {"valence_offset_eV": "The film's valence edge less the substrate's.", "conduction_offset_eV": "The film's conduction edge less the substrate's.", "work_of_separation_J_per_m2": "The energy to part the interface into two relaxed slabs, with the film still strained.", "shortest_distance_across_A": "The shortest distance between an atom of the substrate and one of the film.", "interface_dipole_eV": "How far joining raises the film's levels against the substrate's, from where a common vacuum level puts them."}, "search": ["the learned potential PET-MAD, with D3's dispersion, relaxed 32 placings, and has a work of separation of 0.50 J/m² for this one", "Sc₂O₂S ends, before relaxing and in one cell of its face, in O, Sc at 0.5 Å, S at 2.3 Å", "SnSe ends, before relaxing and in one cell of its face, in SnSe, SnSe at 2.8 Å"], "other_endings": [], "bonding": "shortest distance across 3.03 Å (Sn–O, the film's atom first); contacts within 1.17 times their covalent radii and 0.7 Å of both atoms' shortest: Sn–Sc 3.7 per nm² at 3.34–3.48 Å", "structure": {"cell_A": [[0.0, 6.11, 0.0], [-8.818, -3.055, 0.0], [0.0, 0.0, 53.76]], "symbols": "O Sc S Sc O O Sc S Sc O O Sc S Sc O O Sc S Sc O O Sc S Sc O O Sc S Sc O O Sc S Sc O O Sc S Sc O O Sc S Sc O O Sc S Sc O O Sc S Sc O O Sc S Sc O O Sc S Sc O O Sc S Sc O O Sc S Sc O Sn Se Se Sn Sn Se Se Sn Sn Se Se Sn Sn Se Se Sn Sn Se Se Sn Sn Se Se Sn Sn Se Se Sn Sn Se Se Sn Sn Se Se Sn Sn Se Se Sn Sn Se Se Sn Sn Se Se Sn", "substrate_atoms": 75, "positions_from_the_learned_potential_A": [[-7.06, 2.04, 6.56], [-5.3, 1.02, 7.13], [-7.06, -0.0, 8.92], [-5.29, 1.02, 10.71], [-7.06, 2.04, 11.22], [-5.29, 1.02, 12.85], [-7.05, 2.04, 13.38], [-7.05, -0.0, 15.17], [-7.05, 2.04, 16.96], [-5.29, 1.02, 17.48], [-7.05, 2.04, 19.12], [-5.29, 1.02, 19.62], [-7.05, -0.0, 21.43], [-5.28, 1.01, 23.2], [-7.05, 2.01, 23.79], [-3.53, 2.04, 6.56], [-1.77, 1.02, 7.13], [-3.53, -0.0, 8.92], [-1.77, 1.02, 10.71], [-3.53, 2.04, 11.22], [-1.76, 1.02, 12.85], [-3.53, 2.04, 13.38], [-3.53, -0.0, 15.17], [-3.53, 2.04, 16.96], [-1.76, 1.02, 17.48], [-3.53, 2.04, 19.12], [-1.76, 1.02, 19.62], [-3.54, -0.0, 21.42], [-1.76, 1.03, 23.17], [-3.52, 2.04, 23.75], [-5.29, -1.02, 6.56], [-3.53, 4.07, 7.13], [-5.3, 3.05, 8.92], [-3.53, 4.07, 10.71], [-5.3, -1.02, 11.22], [-3.53, 4.07, 12.85], [-5.29, -1.02, 13.38], [-5.29, 3.05, 15.17], [-5.29, -1.02, 16.96], [-3.53, 4.07, 17.48], [-5.29, -1.02, 19.12], [-3.53, 4.07, 19.62], [-5.3, 3.05, 21.43], [-3.52, 4.06, 23.17], [-5.3, -1.03, 23.79], [-0.0, 2.04, 6.56], [-7.06, -2.04, 7.13], [-0.0, -0.0, 8.92], [-7.06, -2.04, 10.71], [-0.0, 2.04, 11.22], [-7.05, -2.04, 12.85], [-0.0, 2.04, 13.38], [0.0, 0.0, 15.17], [-0.0, 2.04, 16.96], [-7.05, -2.04, 17.48], [-0.0, 2.04, 19.12], [-7.05, -2.04, 19.62], [-8.81, 3.06, 21.43], [-7.07, -2.03, 23.24], [-8.82, -1.0, 23.76], [-1.77, 5.09, 6.56], [-0.0, 4.07, 7.13], [-1.77, 3.05, 8.92], [-0.0, 4.07, 10.71], [-1.77, 5.09, 11.22], [-0.0, 4.07, 12.85], [-1.76, 5.09, 13.38], [-1.76, 3.05, 15.17], [-1.76, 5.09, 16.96], [-0.0, 4.07, 17.48], [-1.76, 5.09, 19.12], [-8.82, 1.02, 19.62], [-1.77, 3.06, 21.41], [-0.01, 4.07, 23.16], [-1.77, 5.1, 23.75], [-6.16, -0.94, 47.2], [-6.1, 2.37, 46.92], [-6.12, -0.68, 44.49], [-6.23, 2.13, 44.21], [-4.43, 0.79, 41.28], [-7.36, 0.8, 41.02], [-4.42, 0.8, 38.57], [-7.37, 0.79, 38.31], [-5.9, -0.73, 35.39], [-5.89, 2.32, 35.14], [-5.89, -0.73, 32.68], [-5.9, 2.32, 32.43], [-4.54, 0.84, 29.47], [-4.43, 3.64, 29.2], [-4.44, 0.58, 26.74], [-7.43, 0.9, 26.53], [-3.22, 2.12, 47.2], [-3.16, -0.68, 46.92], [-3.18, 2.38, 44.49], [-3.29, -0.92, 44.21], [-1.49, 3.85, 41.28], [-4.42, 3.85, 41.02], [-1.48, 3.85, 38.57], [-4.43, 3.85, 38.31], [-2.96, 2.32, 35.39], [-2.95, -0.73, 35.14], [-2.95, 2.32, 32.68], [-2.96, -0.73, 32.43], [-1.61, 3.76, 29.48], [-1.46, 0.97, 29.17], [-1.46, 4.03, 26.8], [-4.53, 3.92, 26.49], [-0.28, 5.17, 47.2], [-0.22, 2.37, 46.92], [-0.24, 5.43, 44.49], [-0.35, 2.13, 44.21], [-7.37, -2.26, 41.28], [-1.48, 0.8, 41.02], [-7.36, -2.26, 38.57], [-1.49, 0.79, 38.31], [-0.02, 5.38, 35.39], [-0.01, 2.32, 35.14], [-0.01, 5.38, 32.68], [-0.02, 2.32, 32.43], [-7.46, -2.14, 29.42], [-7.34, 0.68, 29.26], [-7.34, -2.41, 26.69], [-1.61, 0.66, 26.5]], "relaxed_positions_A": [[-7.06, 2.04, 6.56], [-5.3, 1.02, 7.13], [-7.06, -0.0, 8.92], [-5.29, 1.02, 10.71], [-7.06, 2.04, 11.22], [-5.29, 1.02, 12.85], [-7.05, 2.04, 13.38], [-7.05, 0.0, 15.17], [-7.05, 2.04, 16.96], [-5.29, 1.02, 17.48], [-7.05, 2.04, 19.11], [-5.29, 1.02, 19.63], [-7.05, -0.0, 21.42], [-5.28, 1.01, 23.21], [-7.05, 2.02, 23.77], [-3.53, 2.04, 6.56], [-1.77, 1.02, 7.13], [-3.53, -0.0, 8.92], [-1.77, 1.02, 10.71], [-3.53, 2.04, 11.22], [-1.76, 1.02, 12.85], [-3.53, 2.04, 13.38], [-3.53, 0.0, 15.17], [-3.53, 2.04, 16.96], [-1.76, 1.02, 17.48], [-3.53, 2.04, 19.11], [-1.76, 1.02, 19.62], [-3.53, -0.0, 21.42], [-1.76, 1.03, 23.2], [-3.52, 2.04, 23.74], [-5.29, -1.02, 6.56], [-3.53, 4.07, 7.13], [-5.3, 3.05, 8.92], [-3.53, 4.07, 10.71], [-5.3, -1.02, 11.22], [-3.53, 4.07, 12.85], [-5.29, -1.02, 13.38], [-5.29, 3.05, 15.17], [-5.29, -1.02, 16.96], [-3.53, 4.07, 17.48], [-5.29, -1.02, 19.11], [-3.53, 4.07, 19.62], [-5.3, 3.05, 21.42], [-3.52, 4.06, 23.19], [-5.3, -1.02, 23.77], [-0.0, 2.04, 6.56], [-7.06, -2.04, 7.13], [-0.0, -0.0, 8.92], [-7.06, -2.04, 10.71], [-0.0, 2.04, 11.22], [-7.05, -2.04, 12.85], [0.0, 2.04, 13.38], [0.0, 0.0, 15.17], [0.0, 2.04, 16.96], [-7.05, -2.04, 17.48], [0.0, 2.04, 19.11], [-7.05, -2.04, 19.63], [-8.81, 3.06, 21.42], [-7.07, -2.04, 23.24], [-8.82, -1.0, 23.75], [-1.77, 5.09, 6.56], [-0.0, 4.07, 7.13], [-1.77, 3.05, 8.92], [-0.0, 4.07, 10.71], [-1.77, 5.09, 11.22], [0.0, 4.07, 12.85], [-1.76, 5.09, 13.38], [-1.76, 3.05, 15.17], [-1.76, 5.09, 16.96], [0.0, 4.07, 17.48], [-1.76, 5.09, 19.11], [-8.82, 1.02, 19.62], [-1.76, 3.06, 21.41], [-0.01, 4.06, 23.18], [-1.77, 5.09, 23.75], [-6.17, -0.97, 47.2], [-6.11, 2.34, 46.92], [-6.13, -0.71, 44.49], [-6.23, 2.1, 44.21], [-4.43, 0.76, 41.27], [-7.37, 0.76, 41.02], [-4.43, 0.76, 38.56], [-7.37, 0.76, 38.31], [-5.9, -0.77, 35.39], [-5.9, 2.29, 35.13], [-5.9, -0.76, 32.68], [-5.9, 2.29, 32.43], [-4.51, 0.86, 29.48], [-4.44, 3.68, 29.24], [-4.44, 0.63, 26.75], [-7.43, 0.9, 26.56], [-3.23, 2.08, 47.2], [-3.17, -0.71, 46.92], [-3.19, 2.35, 44.49], [-3.29, -0.96, 44.21], [-1.49, 3.82, 41.27], [-4.43, 3.82, 41.02], [-1.49, 3.82, 38.56], [-4.43, 3.82, 38.31], [-2.96, 2.29, 35.39], [-2.96, -0.76, 35.13], [-2.96, 2.29, 32.68], [-2.96, -0.77, 32.43], [-1.57, 3.76, 29.51], [-1.48, 0.93, 29.2], [-1.48, 4.0, 26.82], [-4.51, 3.93, 26.52], [-0.29, 5.14, 47.2], [-0.23, 2.34, 46.92], [-0.25, 5.4, 44.49], [-0.35, 2.1, 44.21], [-7.37, -2.29, 41.27], [-1.49, 0.76, 41.02], [-7.37, -2.29, 38.56], [-1.49, 0.76, 38.31], [-0.02, 5.34, 35.39], [-0.02, 2.29, 35.13], [-0.02, 5.35, 32.68], [-0.02, 2.29, 32.43], [-7.43, -2.13, 29.44], [-7.35, 0.7, 29.29], [-7.35, -2.38, 26.7], [-1.58, 0.66, 26.51]], "largest_force_eV_per_A": 0.011}, "run_times": ["structure search with the learned potential PET-MAD and D3 (123 atoms): 200 s on 16 vCPUs (Intel Xeon).", "r²SCAN+rVV10 potentials and edges of a bulk crystal in our DFT code, 2 runs (4 to 10 atoms): 6 to 7 s each on 16 vCPUs (AMD EPYC, Intel Xeon).", "HSE06 band edges of a bulk crystal in our DFT code, 2 runs (4 to 10 atoms): 9 to 10 s each on 16 vCPUs (AMD EPYC).", "r²SCAN+rVV10 relaxation of a slab in our DFT code, 3 runs (48 to 123 atoms): 60 to 431 s each on 16 vCPUs (AMD EPYC, Intel Xeon).", "r²SCAN+rVV10 single point of a slab in our DFT code, 3 runs (48 to 123 atoms): 41 to 183 s each on 16 vCPUs (AMD EPYC)."]}